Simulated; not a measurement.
{"series": "Adsorption of chlorinating gases on hydroxylated monoclinic HfO₂(-111), with 2.3 terminal OH and 2.3 bridging OH per nm²", "what_changes": "the gas", "about": "These values are gathered from the members' own records, and the series may have further members that aren't given here. A pair of members is compared in the methods that have both. The methods disagree on it if two put it in opposite orders, each by more than any stated margin, and it's otherwise too close to tell if one is within that margin. Signs are counted likewise. A percentage is null where the mean size is within the margin. Agreement between methods doesn't show that they're right.", "quantities": [{"quantity": "adsorption energy, in eV", "methods_and_checks": ["Plane-wave PAW DFT, with one adsorbate in a periodic slab's cell. A learned potential proposed the poses, r²SCAN+rVV10 relaxed the best, and the other functionals took its lowest structure, which they relaxed again on metals and left as it was elsewhere, so another form may be lower in them. Each value is for the lowest structure found in which the adsorbate stays whole, counted from the clean slab and the free adsorbate, and is negative for binding. A member that reacted in every start, or in effect in its lowest structure, is missing. Reactions weren't searched for and no barrier was calculated, so a member with no remark on a lower product may be only metastable too. Members can also differ in their cell, as each one's coverage shows, and unlike surfaces in their slab's thickness and in how fully they're ended."], "members": [{"member": "HCl", "note": "0.8 per nm²; Cl bonded to the surface's Hf at 3.02 Å, hydrogen-bonded; the search also met a lower product of a reaction, at -1.68 eV in r²SCAN+rVV10; its class is unchecked against measurements", "r²SCAN+rVV10": -0.61, "rev-vdW-DF2": -0.51, "RPBE-D3": -0.47, "HSE06-D3": -0.6, "ωB97M-V": -0.59}, {"member": "Cl2", "note": "0.8 per nm²; Cl bonded to the surface's Hf at 3.08 Å, hydrogen-bonded; its class is unchecked against measurements", "r²SCAN+rVV10": -0.76, "rev-vdW-DF2": -0.68, "RPBE-D3": -0.58, "HSE06-D3": -0.65, "ωB97M-V": -0.52}, {"member": "BCl3", "note": "0.8 per nm²; Cl bonded to the surface's Hf at 2.62 Å, hydrogen-bonded, with 1 O–H bond of the slab opened; its class is unchecked against measurements", "r²SCAN+rVV10": -2.38, "rev-vdW-DF2": -2.06, "RPBE-D3": -1.85, "HSE06-D3": -2.5, "ωB97M-V": -2.46}, {"member": "SOCl2", "note": "0.8 per nm²; Cl bonded to the surface's Hf at 2.53 Å, hydrogen-bonded, with 1 S–Cl bond much stretched; the search also met a lower product of a reaction, at -2.65 eV in r²SCAN+rVV10; its class is unchecked against measurements; its own record has a doubt", "r²SCAN+rVV10": -1.54, "rev-vdW-DF2": -1.12, "RPBE-D3": -0.81, "HSE06-D3": -1.66, "ωB97M-V": -1.46}], "agreement": {"margin": 0.05, "all methods": {"on_each_member's_sign": {"agree": 4, "disagree": 0}, "on_each_pair's_order": {"agree": 5, "disagree": 1}}, "rev-vdW-DF2 against r²SCAN+rVV10": {"on_each_member's_sign": {"agree": 4, "disagree": 0}, "on_each_pair's_order": {"agree": 6, "disagree": 0}, "mean_difference": 0.23, "mean_absolute_difference_as_percent_of_the_mean_size": 17.4, "mean_absolute_difference_in_changes_between_members_as_percent_of_their_mean_size": 20.4}, "RPBE-D3 against r²SCAN+rVV10": {"on_each_member's_sign": {"agree": 4, "disagree": 0}, "on_each_pair's_order": {"agree": 6, "disagree": 0}, "mean_difference": 0.395, "mean_absolute_difference_as_percent_of_the_mean_size": 29.9, "mean_absolute_difference_in_changes_between_members_as_percent_of_their_mean_size": 34.8}, "HSE06-D3 against r²SCAN+rVV10": {"on_each_member's_sign": {"agree": 4, "disagree": 0}, "on_each_pair's_order": {"agree": 5, "disagree": 0, "too_close_to_tell": 1}, "mean_difference": -0.03, "mean_absolute_difference_as_percent_of_the_mean_size": 6.8, "mean_absolute_difference_in_changes_between_members_as_percent_of_their_mean_size": 13.5}, "ωB97M-V against r²SCAN+rVV10": {"on_each_member's_sign": {"agree": 4, "disagree": 0}, "on_each_pair's_order": {"agree": 5, "disagree": 1}, "mean_difference": 0.065, "mean_absolute_difference_as_percent_of_the_mean_size": 7.9, "mean_absolute_difference_in_changes_between_members_as_percent_of_their_mean_size": 16.7}}}]}